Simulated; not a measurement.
{"property": "local vibrational modes of a defect", "host": "monoclinic ZrO₂", "formula": "ZrO2", "defect": "N on a site of O paired with N on a site of O", "symbol": "N_O–N_O", "charge": "+1", "space_group_of_the_host": "P2_1/c", "series": ["Local modes of N on a site of O paired with another defect, in monoclinic ZrO₂", "Local modes of N_O–N_O in monoclinic ZrO₂, by charge", "Local modes of N_O–N_O(+1) across hosts"], "method": "Every value is calculated by DFT, and not measured, in the plane-wave PAW program VASP 6.6.1, and is in the meta-GGA r²SCAN unless it's under another method's name. The cell has 72 sites, on the lattice of r²SCAN in our DFT code, with one mean-value k-point, a cutoff of 500 eV and the PAW files N_GW_new, O_GW_new and Zr_sv_GW. Its charge has a uniform background, and its forces no correction for that. Each run began with a rough one in PBEsol, from neutral atoms, whose mismatch in charge can set off a BRMIX warning there. The form and spin that it starts from were the lowest at this charge in HSE06, in a search of many sites, shapes and spins in our DFT code, on an earlier build, in which this charge is stable for some Fermi levels. That leaves out states whose carrier spreads into the host's bands. Such a search misses a lower form in about 4% of cases. r²SCAN relaxed that start, and moved each light atom (N#2 and N#1) by ±0.02 Å along three axes. The other force constants began as the perfect supercell's in r²SCAN, with guessed springs for new bonds. Those that a local mode needs were then calculated, by further moves along it, until at least 95% of it lay along calculated moves. That analysis is by our own code. To compare methods, the screened hybrid HSE06 and the GGAs PBEsol and RPBE were each set to relax the defect in that cell, and to move it there along the highest of those modes, up to three (only the highest of a degenerate set), allowing for a small change in their shape. All keep that one lattice. Each method's own would change its values. There is no dispersion term, spin–orbit coupling, temperature or zero-point expansion of the lattice.", "lab_check": "For modes of heavier atoms, r²SCAN passed a check against 45 measured lines in semiconductors, with none in an oxide. It found no mode for one. Its harmonic values of the rest were 2.0% off on average and 9% at worst, and its changes between defects in one host were 8% off, with the right sign in 269 of the 270 that were over 3%. HSE06 was about 2% off, and PBEsol and RPBE 3 to 4% too low. Over both H and heavier atoms, 45 isotope shifts were 4.6% off. Most of the measured lines were read in abstracts, reviews and tables, and no mode in a gap of the host's bands was among them.", "known_error": "In 95 defects in oxides, nitrides and other crystals with wide gaps, a cell of about twice this size changed local modes by 0.5% on average and 2.6% at most, but for one that relaxed otherwise. A 2×2×2 k-mesh changed those of about 120 defects by 0.2% on average and 3% at most. Harder PAW files at 950 eV changed 115 defects' modes by 0.5% on average and 7% at most. Moving every atom changed three defects' by at most 0.2%. A mode near a band's edge can count as local in one cell and not in another, and one can be missed if it's weakly localised, above all in a gap, or if it lies mostly on a displaced neighbour. Under 1,000 cm⁻¹ HSE06's values, which come from its forces, are now and then rough. ", "definitions": "A local mode here lies outside the perfect crystal's phonon bands (over 1% above their top, or in a gap and 2.5% clear of them), and has at least 30% of its kinetic energy on the light atoms and their neighbours. The defect's other atoms may have modes of their own, which are given apart, and only where they were calculated and lie over 2% above the bands. The point group is that of the atoms within about 3 Å of the defect, to 0.05 Å. Modes that it makes degenerate are given as one, at their mean, since the cell's shape and its k-points can split them, and can lower the point group too. Wavenumbers are harmonic unless they're called anharmonic, and are for each element's commonest isotope. Whether a mode shows in infrared absorption or Raman scattering isn't calculated. A light atom's force constants and own wavenumbers are with every other atom held, along its three principal axes, and aren't lines of a spectrum. Its quartiles are those of the wavenumbers among which its kinetic energy along that axis is shared once all atoms move. Inside the host's bands these are rough, since they rest mostly on the perfect crystal's force constants, and are no sharp lines. A small v is a vacancy.", "notes": ["In the search this charge was stable over less than 0.15 eV of Fermi levels in HSE06, so it may not occur in equilibrium."], "structure_in_r²SCAN": {"shape": "One N lies 0.70 Å from a 3-fold site of O, with 1 N at 1.35 Å, 3 Zr at 2.22 Å and 4 O at 2.58 to 2.79 Å. One N lies 0.90 Å from a 3-fold site of O, with 1 N at 1.35 Å, 2 Zr at 2.12 to 2.21 Å and 3 O at 2.68 to 2.74 Å. Those two atoms are 1.35 Å apart.", "point_group": "C1", "atoms_Å": {"N#1": "0.000 0.000 0.000", "N#2": "-0.132 0.457 1.263", "Zr#3": "1.176 -1.200 1.458", "Zr#4": "-1.967 1.584 1.774", "Zr#5": "1.512 1.134 -1.158", "Zr#6": "-1.465 -1.504 -0.709", "O#7": "-0.650 -2.203 1.177", "O#8": "-2.658 0.060 0.467", "O#9": "2.670 0.013 0.429"}, "largest_force_left_eV/Å": 0.003}, "electrons_in_r²SCAN": {"net_spin_μB": 1, "moments_in_the_atoms'_spheres_μB": {"N#1": 0.18, "N#2": 0.42}, "least_gap_within_one_spin_at_the_k_point_eV": 1.27, "energies_of_other_net_spins_above_it_unrelaxed_eV": {"3 μB": 2.85}}, "top_of_the_host's_phonon_bands_in_r²SCAN": "806 cm⁻¹, from the force constants of a perfect cell of 144 sites. Those lack the long-range field of the longest longitudinal optical waves, which may lie higher, or in a gap. Without that field a gap among the optical bands can also close, and a mode in it then isn't listed.", "local_modes": [{"r²SCAN_wavenumber_cm⁻¹": 1140, "degeneracy": 1, "lies": "41% above the host's phonon bands", "motion": "It mainly stretches N#2–N#1.", "shares_of_its_kinetic_energy": {"N#1": 0.5, "N#2": 0.5}, "moves_for_a_longest_of_1": {"N#1": "0.03 -0.29 -0.96", "N#2": "-0.18 0.42 0.88"}, "changes_of_bonds_with_those_moves": {"N#1–N#2": 1.98, "N#2–Zr#3": 0.38, "N#2–Zr#4": -0.58, "N#1–Zr#6": -0.49, "N#1–Zr#5": -0.37, "N#1–Zr#3": 0.47, "N#1–O#7": 0.2, "N#1–O#8": 0.18, "N#1–O#9": 0.13}, "isotopes_in_r²SCAN": [{"change": "¹⁵N in place of ¹⁴N at N#2 and N#1", "wavenumber_cm⁻¹": 1101, "shift_cm⁻¹": -38.3}], "by_method_cm⁻¹": {"r²SCAN": 1140, "HSE06": 1194, "PBEsol": 1168, "RPBE": 1135}, "methods'_range_as_%_of_their_mean": 5.0}], "light_atoms_in_r²SCAN": [{"atom": "N#2", "neighbours_Å": {"N#1": 1.35, "Zr#3": 2.12, "Zr#4": 2.213}, "principal_axes": [{"axis": "-0.30 0.53 0.79", "force_constant_eV/Å²": 37.0, "own_wavenumber_cm⁻¹": 848, "quartiles_cm⁻¹": [290, 720, 1140]}, {"axis": "-0.69 0.45 -0.57", "force_constant_eV/Å²": 16.3, "own_wavenumber_cm⁻¹": 563, "quartiles_cm⁻¹": [360, 610, 680]}, {"axis": "0.66 0.71 -0.23", "force_constant_eV/Å²": 5.43, "own_wavenumber_cm⁻¹": 325, "quartiles_cm⁻¹": [250, 330, 370]}]}, {"atom": "N#1", "neighbours_Å": {"N#2": 1.35, "Zr#6": 2.216, "Zr#5": 2.216, "Zr#3": 2.224, "O#7": 2.581, "O#8": 2.699, "O#9": 2.704}, "principal_axes": [{"axis": "0.00 0.22 0.97", "force_constant_eV/Å²": 36.7, "own_wavenumber_cm⁻¹": 844, "quartiles_cm⁻¹": [260, 740, 1140]}, {"axis": "0.72 0.68 -0.15", "force_constant_eV/Å²": 14.8, "own_wavenumber_cm⁻¹": 536, "quartiles_cm⁻¹": [460, 530, 610]}, {"axis": "-0.70 0.70 -0.16", "force_constant_eV/Å²": 10.2, "own_wavenumber_cm⁻¹": 444, "quartiles_cm⁻¹": [350, 460, 500]}]}], "bonds_by_method_Å": {"N#1–N#2": {"r²SCAN": 1.35, "HSE06": 1.343, "PBEsol": 1.341, "RPBE": 1.354}}, "host_crystal": {"primitive_cell_Å": ["5.1534 0.0000 -0.0098", "0.0000 5.2249 0.0000", "-0.8617 0.0000 5.2606"], "supercell_matrices": {"72 sites": [[-1, 1, 1], [-1, -1, 1], [1, 0, 2]]}}, "run_times": ["r²SCAN relaxation, force constants and local modes, in VASP, in the small cell (72 atoms): 3,706 s on 16 vCPUs (AMD EPYC).", "HSE06 relaxation and displacements, in VASP, in the small cell (72 atoms): 5,258 s on 32 vCPUs (AMD EPYC).", "PBEsol relaxation and displacements, in VASP, in the small cell (72 atoms): 841 s on 16 vCPUs (AMD EPYC).", "RPBE relaxation and displacements, in VASP, in the small cell (72 atoms): 817 s on 16 vCPUs (AMD EPYC).", "r²SCAN single point at another spin, in VASP, in the small cell (72 atoms): 266 s on 16 vCPUs (AMD EPYC)."]}